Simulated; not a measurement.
{"series": "Adsorption of the compounds SiX4 on bare bixbyite In₂O₃(111)", "what_changes": "the ligands", "about": "These values are gathered from the members' own records, and the series may have further members that aren't given here. A pair of members is compared in the methods that have both. The methods disagree on it if two put it in opposite orders, each by more than any stated margin, and it's otherwise too close to tell if one is within that margin. Signs are counted likewise. A percentage is null where the mean size is within the margin. Agreement between methods doesn't show that they're right.", "quantities": [{"quantity": "adsorption energy, in eV", "methods_and_checks": ["Plane-wave PAW DFT, with one adsorbate in a periodic slab's cell. A learned potential proposed the poses, r²SCAN+rVV10 relaxed the best, and the other functionals took its lowest structure, which they relaxed again on metals and left as it was elsewhere, so another form may be lower in them. Each value is for the lowest structure found in which the adsorbate stays whole, counted from the clean slab and the free adsorbate, and is negative for binding. A member that reacted in every start, or in effect in its lowest structure, is missing. Reactions weren't searched for and no barrier was calculated, so a member with no remark on a lower product may be only metastable too. Members can also differ in their cell, as each one's coverage shows, and unlike surfaces in their slab's thickness and in how fully they're ended."], "members": [{"member": "SiF4", "note": "0.6 per nm²; Si bonded to the surface's O at 1.68 Å; the search also met a lower product of a reaction, at -1.95 eV in r²SCAN+rVV10; its class is unchecked against measurements", "r²SCAN+rVV10": -1.58, "rev-vdW-DF2": -1.04, "RPBE-D3": -0.71, "HSE06-D3": -1.54, "ωB97M-V": -1.66}, {"member": "SiCl4", "note": "0.6 per nm²; Cl partly bonded to the surface's In at 3.10 Å; the search also met a lower product of a reaction, at -3.28 eV in r²SCAN+rVV10; its class is unchecked against measurements", "r²SCAN+rVV10": -0.73, "rev-vdW-DF2": -0.53, "RPBE-D3": -0.54, "HSE06-D3": -0.84, "ωB97M-V": -0.77}, {"member": "SiMe4", "note": "0.6 per nm²; no bond to the surface; its class is unchecked against measurements; its own record has a doubt", "r²SCAN+rVV10": -0.73, "rev-vdW-DF2": -0.54, "RPBE-D3": -0.61, "HSE06-D3": -0.81, "ωB97M-V": -0.75}, {"member": "Si(OEt)4", "note": "0.6 per nm²; Si bonded to the surface's O at 1.77 Å; its class is unchecked against measurements", "r²SCAN+rVV10": -2.36, "rev-vdW-DF2": -1.75, "RPBE-D3": -1.42, "HSE06-D3": -2.39, "ωB97M-V": -2.42}], "agreement": {"margin": 0.05, "all methods": {"on_each_member's_sign": {"agree": 4, "disagree": 0}, "on_each_pair's_order": {"agree": 5, "disagree": 0, "too_close_to_tell": 1}}, "rev-vdW-DF2 against r²SCAN+rVV10": {"on_each_member's_sign": {"agree": 4, "disagree": 0}, "on_each_pair's_order": {"agree": 5, "disagree": 0, "too_close_to_tell": 1}, "mean_difference": 0.385, "mean_absolute_difference_as_percent_of_the_mean_size": 28.5, "mean_absolute_difference_in_changes_between_members_as_percent_of_their_mean_size": 27.9}, "RPBE-D3 against r²SCAN+rVV10": {"on_each_member's_sign": {"agree": 4, "disagree": 0}, "on_each_pair's_order": {"agree": 5, "disagree": 0, "too_close_to_tell": 1}, "mean_difference": 0.53, "mean_absolute_difference_as_percent_of_the_mean_size": 39.3, "mean_absolute_difference_in_changes_between_members_as_percent_of_their_mean_size": 54.7}, "HSE06-D3 against r²SCAN+rVV10": {"on_each_member's_sign": {"agree": 4, "disagree": 0}, "on_each_pair's_order": {"agree": 5, "disagree": 0, "too_close_to_tell": 1}, "mean_difference": -0.045, "mean_absolute_difference_as_percent_of_the_mean_size": 4.8, "mean_absolute_difference_in_changes_between_members_as_percent_of_their_mean_size": 8.7}, "ωB97M-V against r²SCAN+rVV10": {"on_each_member's_sign": {"agree": 4, "disagree": 0}, "on_each_pair's_order": {"agree": 5, "disagree": 0, "too_close_to_tell": 1}, "mean_difference": -0.05, "mean_absolute_difference_as_percent_of_the_mean_size": 3.7, "mean_absolute_difference_in_changes_between_members_as_percent_of_their_mean_size": 3.5}}}]}